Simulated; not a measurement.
{"formula": "Fr3H2F", "space_group": "Immm", "property": "band gap", "method": {"name": "HSE06, without phonons or spin–orbit coupling, but for the values that name the coupling", "program": "dft", "known_error": "In our tests on 150 semiconductors to which it gave 1 to 4 eV, HSE06 missed the measured gap by 0.3 eV on average, and was up to about 1 eV too narrow in ionic ones."}, "notes": ["The change that spin–orbit coupling makes to the gap is from HSE06 made self-consistent with it.", "Coordinates of k are in the reciprocal axes of the conventional cell.", "The remaining notes are on the crystal's structure and ground state.", "Nearly all the compounds of Fr from which the hull is built are copies of like elements' compounds, so a missing competing phase is likelier than usual."], "structure": {"cell": {"a": 4.415, "b": 6.27, "c": 13.389}, "sites": [["Fr", "2a", 0, 0, 0], ["Fr", "4i", 0, 0, 0.3416], ["H", "4j", 0.5, 0, 0.1683], ["F", "2d", 0.5, 0, 0.5]], "relaxed_in": "r²SCAN+rVV10", "starting_structure": "a guess, made by putting other elements into another crystal's structure, with its cell estimated from like compounds, by learned potentials and a fit to DFT's volumes"}, "values": {"band_gap_eV": 3.36, "gap_type": "indirect", "valence_top_at": "zone-boundary point k = (0.5, 0.5, 0.5)", "conduction_bottom_at": "zone-boundary point k = (0, 0.5, 0.5)", "least_direct_gap_eV": 3.41, "least_direct_gap_at": "zone-boundary point k = (0.5, 0.5, 0)", "band_gap_with_spin_orbit_eV": 3.33, "least_direct_gap_with_spin_orbit_eV": 3.38}, "ground_state": {"method": "r²SCAN+rVV10", "program": "dft", "energy_above_hull_meV_per_atom": 3, "band_gap_eV": 2.72, "band_gap_with_spin_orbit_eV": 2.71, "magnetic_order": "none"}, "run_times": {"this_property": ["HSE06 single point with band energies, 2 runs (6 atoms): 11 s (48 k-points, bands at 6 k-points) and 11 s (32 k-points, bands at 2 k-points) on 16 vCPUs (Intel Xeon).", "HSE06+SOC single point with band energies (6 atoms, 32 k-points, bands at 2 k-points): 6.0 min on 32 vCPUs (Intel Xeon).", "Together these used 3.3 vCPU-hours."]}}